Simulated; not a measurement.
{"property": "energy of slip along a plane", "host": "InN", "host_structure": "wurtzite", "slip": "slip by 1/3[-1 2 -1 0] on (1 0 -1 0)", "condition": "10×10²⁰ free electrons per cm³", "series": ["The slip by 1/3[-1 2 -1 0] on (1 0 -1 0) in wurtzite InN, by free carriers"], "definition": "It's the generalised stacking-fault energy: the excess over the perfect crystal, for each unit of area, as the crystal above a plane slips on that below. Its highest value is the unstable fault energy, and isn't a dislocation's Peierls barrier. On the straight path the atoms and the cell relax only along the normal. Its second half mirrors its first. No atom relaxes along the vector, and the plane keeps its smallest cell, so a lower route may exist. Where the plane has unlike gaps between its layers of atoms, the curve is for one of them, which the structure shows. The carriers have a uniform background of opposite charge in place of dopants, in the neutral crystal's lattice. The smearing weakens their binding, and a deep level can draw only on the carriers of this short cell.", "method": "r²SCAN, with plane waves and PAW, in a leaning periodic cell of 28 atoms with no vacuum, and one slip plane in its 22 Å. The learned potential PET-MAD mapped 143 shifts, up to 1.2 Å to either side of the straight path, in the unstrained neutral crystal. It found no route over 4% lower, and r²SCAN's top fell by under 2% when it was shaken and freed sideways. The plane waves faded out smoothly about a cutoff of 510 eV, with Gaussian smearing of 0.1 eV, and energies are taken to zero width. It was relaxed on 10×7×1 k-points, and its energy is on 23×14×2. The DFT code's search for lower electronic states ran on each final structure, and included magnetic ones. HSE06, PBEsol and LDA repeated the highest points as single points on r²SCAN's structures, at 480, 480 and 480 eV. The structures were scaled by 0.998 for PBEsol and 0.988 for LDA, which brings the pure host to that functional's own volume. HSE06 took the coarser mesh, and its energies add r²SCAN's change from that to the finer one. There is no spin–orbit coupling, and no vibration or temperature. Neighbours are listed out to 2.64 Å, or to 1.22 times the nearest one's distance if that is more.", "known_errors": "The energy of slip hasn't been checked against measurements. Cells half as long again moved six curves' tops by 0.3% on average. A search on a wider grid, with about four times the points, found no lower unbroken path for any of 20 curves drawn at random. The effect of strain or of carriers hasn't been checked against measurements.", "doubts": ["Some of these results are doubtful; see the notes after them."], "geometry_r2SCAN": {"vector_in_the_printed_cells_ang": [-3.548, 0.0, 0.0], "its_length_ang": 3.548, "gap_between_the_atomic_planes_ang": 2.048}, "straight_path": {"highest_energy_mJ_per_m2": {"r2SCAN": 1471, "HSE06": 1601, "PBEsol": 1389, "LDA": 1457}, "agreement": "The methods agree on the sign. They span 212, or 14% of their mean size.", "its_share_of_the_vector": 0.5, "steepest_slope_r2SCAN_GPa": 13.61, "curve_r2SCAN": {"share_of_the_vector": [0.083, 0.167, 0.25, 0.333, 0.417, 0.5], "energy_mJ_per_m2": [68.3, 272, 599, 994, 1336, 1471], "restoring_stress_GPa": [4.62, 9.11, 12.69, 13.34, 8.8, 0.0], "expansion_along_the_normal_ang": [0.0, 0.01, 0.02, 0.05, 0.08, 0.1], "shortest_distance_across_the_plane_ang": ["In–N 2.17", "N–In 2.20", "In–N 2.26", "In–N 2.37", "N–In 2.53", "In–N 2.72"]}, "at_the_highest_point_r2SCAN": {"on_the_coarser_mesh_mJ_per_m2": 1472, "nearest_inequivalent_atoms": [{"element": "In", "height_ang": -2.13, "neighbours_ang": "1 N at 2.163, 1 N at 2.170, 2 N at 2.230", "bader_charge_e": 1.48}, {"element": "N", "height_ang": -0.97, "neighbours_ang": "1 In at 2.172, 2 In at 2.230", "bader_charge_e": -1.53}, {"element": "N", "height_ang": 0.89, "neighbours_ang": "1 In at 2.172, 2 In at 2.230", "bader_charge_e": -1.53}, {"element": "In", "height_ang": 0.97, "neighbours_ang": "1 N at 2.172, 2 N at 2.197", "bader_charge_e": 1.51}, {"element": "In", "height_ang": 2.05, "neighbours_ang": "1 N at 2.163, 1 N at 2.170, 2 N at 2.230", "bader_charge_e": 1.48}, {"element": "N", "height_ang": 2.07, "neighbours_ang": "1 In at 2.150, 1 In at 2.170, 2 In at 2.197", "bader_charge_e": -1.53}], "cell_ang": [[3.548, 0.0, 0.0], [0.0, 5.722, 0.0], [0.0, 0.0, 21.603]], "atoms_ang": ["In 0.000 0.006 0.972", "N 0.000 3.558 0.964", "In 1.774 2.868 1.990", "N 1.774 0.697 1.996", "In 1.774 0.006 4.047", "N 1.774 3.558 4.032", "In 0.000 2.868 5.065", "N 0.000 0.697 5.071", "In 0.000 0.006 7.121", "N 0.000 3.558 7.101", "In 1.774 2.868 8.198", "N 1.774 0.697 8.282", "In 0.000 0.006 10.221", "N 0.000 3.558 10.138", "In 1.774 2.868 11.299", "N 1.774 0.697 11.319", "In 1.774 0.006 13.355", "N 1.774 3.558 13.349", "In 0.000 2.868 14.373", "N 0.000 0.697 14.388", "In 0.000 0.006 16.430", "N 0.000 3.558 16.424", "In 1.774 2.868 17.448", "N 1.774 0.697 17.456", "In 1.774 0.006 19.502", "N 1.774 3.558 19.497", "In 0.000 2.868 20.521", "N 0.000 0.697 20.527"]}}, "perfect_crystal_r2SCAN": {"space_group": "P6_3mc (186)", "unstrained_cell_to_which_the_indices_refer": {"a_ang": 3.548, "b_ang": 3.548, "c_ang": 5.722, "alpha": 90.0, "beta": 90.0, "gamma": 120.0}, "bulk_modulus_at_fixed_shape_and_sites_GPa": 140, "unstrained_gap_eV": 0.08, "atoms": [{"element": "In", "neighbours_ang": "3 N at 2.162, 1 N at 2.170", "bader_charge_e": 1.53}, {"element": "N", "neighbours_ang": "3 In at 2.162, 1 In at 2.170", "bader_charge_e": -1.56}]}, "notes_on_the_results": {"doubts": ["In HSE06 the DFT code warned of gap_may_close. That is a numerical caution on a cell with little or no gap, and not a finding."]}, "run_times": ["r²SCAN relaxation of the perfect crystal, in the DFT code (4 atoms): 14 s on 8 vCPUs (AMD EPYC).", "a search of paths of slip on the learned potential PET-MAD (16 atoms): 24 s on 16 vCPUs (AMD EPYC).", "r²SCAN single points of the perfect crystal, in the DFT code (28 atoms): 523 s on 8 vCPUs (AMD EPYC 9755).", "r²SCAN relaxations and single points along a slip, in the DFT code, 7 runs (28 atoms): 228 to 515 s each on 16 vCPUs (AMD EPYC, AMD EPYC 9755, Intel Xeon, Intel Xeon 6975P-C).", "HSE06 single points on r²SCAN's structures, in the DFT code (28 atoms): 635 s on 16 vCPUs (Intel Xeon 6975P-C).", "PBEsol search for the perfect crystal's volume, in the DFT code (4 atoms): 5 s on 8 vCPUs (AMD EPYC).", "PBEsol single points on r²SCAN's structures, in the DFT code (28 atoms): 462 s on 16 vCPUs (Intel Xeon).", "LDA search for the perfect crystal's volume, in the DFT code (4 atoms): 6 s on 8 vCPUs (AMD EPYC).", "LDA single points on r²SCAN's structures, in the DFT code (28 atoms): 238 s on 16 vCPUs (Intel Xeon)."]}